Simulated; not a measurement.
{"material": "amorphous Si₇₉La₂₁ oxynitride with 18% N", "family": "silicate, aluminate and oxynitride glasses", "design": {"Al": 0, "Mg": 0, "Sr": 0, "La": 21, "Y": 0, "Sc": 0, "Ta": 0, "Ti": 0, "nitrogen": 18}, "nominal_atomic_percent": {"Si": 28.85, "La": 7.67, "O": 52.06, "N": 11.43}, "method": "One small cell of this glass, which a learned potential quenched from the melt. r²SCAN in the DFT code relaxed the atoms without spin, in a cell whose volume the potential had set, and HSE06 was run on the result. A gap lies between a cell's highest filled and lowest empty levels at Γ, so tail and defect states count. The formation energy is from the elements' crystals and O₂ and N₂ molecules, with no correction. The quench is many orders of magnitude faster than any real melt's, and the glass has no hydrogen or pores, so a deposited film may be denser or lighter. This composition may crystallise, unmix or lose nitrogen when it is really melted.", "check_against_measurements": "None of these values has been checked against measurements.", "atoms_in_the_cell": {"La": 7, "N": 9, "O": 43, "Si": 23}, "shows_crystalline_order": false, "formation_energy_ev_per_atom": -2.756, "r2scan_gap_ev": 2.872, "hse06_gap_ev": 4.172, "relaxation": {"converged": true, "steps": 10, "energy_change_ev": -0.143, "largest_force_left_ev_per_angstrom": 0.033}, "structure_from_the_learned_potential": {"cubic_cell_side_angstrom": 10.532, "positions_angstrom": {"La": [[7.174, 3.248, 4.715], [9.742, 4.659, 7.491], [8.29, 5.445, 0.198], [4.015, 7.444, 9.794], [4.436, 0.863, 6.427], [4.027, 3.325, 10.293], [4.304, 0.259, 2.183]], "N": [[0.735, 6.214, 5.383], [0.045, 8.981, 10.08], [1.798, 10.446, 2.964], [5.003, 4.951, 3.605], [1.619, 0.682, 5.839], [2.258, 4.1, 3.907], [9.399, 0.396, 7.038], [7.638, 8.604, 5.892], [2.095, 4.24, 9.199]], "O": [[5.837, 4.93, 6.292], [1.351, 10.522, 8.396], [8.461, 2.93, 6.799], [4.165, 5.893, 1.021], [3.796, 2.653, 2.231], [6.423, 1.774, 2.65], [9.024, 7.167, 3.784], [1.969, 8.612, 5.264], [4.924, 5.12, 8.903], [0.464, 2.327, 2.492], [8.048, 3.843, 2.517], [0.615, 2.337, 7.827], [9.818, 10.463, 1.673], [5.474, 1.143, 10.525], [1.69, 4.341, 1.283], [3.405, 2.349, 8.009], [10.182, 8.421, 6.573], [3.408, 5.851, 5.643], [6.101, 7.09, 7.758], [4.577, 2.699, 4.841], [5.548, 7.265, 5.173], [8.859, 5.001, 5.261], [9.608, 6.668, 8.934], [7.514, 4.972, 8.511], [1.319, 6.538, 10.304], [6.909, 1.164, 5.89], [7.695, 2.435, 0.26], [8.288, 8.184, 0.924], [5.991, 4.12, 1.158], [5.131, 9.288, 7.043], [10.128, 4.399, 10.198], [1.477, 7.478, 7.89], [7.019, 8.836, 3.131], [2.8, 9.271, 10.238], [6.619, 6.51, 1.897], [10.447, 4.998, 3.084], [1.716, 4.086, 6.57], [9.248, 9.719, 4.473], [7.089, 1.333, 8.434], [1.358, 0.822, 0.452], [5.485, 8.694, 0.95], [3.829, 10.32, 4.444], [8.019, 10.397, 10.31]], "Si": [[6.098, 8.158, 6.474], [9.858, 5.868, 4.352], [2.033, 5.05, 5.312], [5.349, 5.441, 1.988], [7.02, 1.12, 10.036], [7.997, 1.422, 7.079], [6.797, 8.152, 1.675], [1.136, 4.869, 10.374], [0.416, 7.483, 9.248], [0.628, 0.803, 7.167], [2.152, 10.184, 4.608], [7.059, 2.889, 1.706], [4.942, 5.779, 5.147], [6.112, 5.442, 7.881], [1.426, 10.071, 9.945], [9.211, 9.531, 0.476], [3.866, 3.48, 3.631], [9.101, 9.53, 6.124], [1.058, 7.721, 6.258], [2.037, 3.197, 7.915], [8.17, 8.501, 4.229], [0.709, 0.735, 2.014], [1.04, 3.851, 2.701]]}}, "structure_relaxed_by_dft": {"cubic_cell_side_angstrom": 10.532, "positions_angstrom": {"La": [[7.141, 3.216, 4.722], [9.743, 4.645, 7.456], [8.292, 5.448, 0.173], [4.044, 7.444, 9.798], [4.422, 0.837, 6.456], [4.055, 3.325, 10.263], [4.307, 0.294, 2.255]], "N": [[0.714, 6.199, 5.401], [0.031, 8.992, 10.043], [1.806, 10.46, 2.977], [5.006, 4.944, 3.602], [1.63, 0.692, 5.841], [2.25, 4.089, 3.911], [9.399, 0.396, 7.031], [7.622, 8.659, 5.851], [2.082, 4.219, 9.221]], "O": [[5.834, 4.923, 6.291], [1.358, 0.014, 8.393], [8.494, 2.913, 6.744], [4.18, 5.903, 1.034], [3.784, 2.696, 2.204], [6.404, 1.817, 2.689], [9.037, 7.173, 3.785], [1.926, 8.613, 5.27], [4.935, 5.174, 8.899], [0.476, 2.324, 2.465], [8.05, 3.864, 2.548], [0.611, 2.355, 7.823], [9.819, 10.467, 1.648], [5.474, 1.174, 10.512], [1.649, 4.388, 1.299], [3.408, 2.357, 8.024], [10.136, 8.4, 6.574], [3.417, 5.837, 5.636], [6.221, 7.071, 7.748], [4.555, 2.677, 4.832], [5.542, 7.272, 5.188], [8.811, 5.043, 5.283], [9.544, 6.682, 8.911], [7.511, 4.878, 8.505], [1.24, 6.535, 10.296], [6.891, 1.145, 5.935], [7.728, 2.412, 0.323], [8.315, 8.163, 0.908], [6.002, 4.122, 1.147], [5.143, 9.25, 7.099], [10.109, 4.385, 10.193], [1.43, 7.464, 7.882], [7.063, 8.849, 3.096], [2.782, 9.227, 10.181], [6.629, 6.512, 1.895], [10.423, 4.956, 3.137], [1.751, 4.094, 6.573], [9.297, 9.711, 4.467], [7.132, 1.41, 8.469], [1.392, 0.785, 0.457], [5.531, 8.697, 0.914], [3.823, 10.279, 4.484], [7.982, 10.376, 10.318]], "Si": [[6.119, 8.158, 6.486], [9.836, 5.864, 4.364], [2.031, 5.055, 5.309], [5.369, 5.436, 1.987], [7.026, 1.14, 10.06], [8.0, 1.425, 7.088], [6.821, 8.144, 1.656], [1.111, 4.867, 10.376], [0.364, 7.477, 9.228], [0.631, 0.82, 7.156], [2.142, 10.183, 4.619], [7.075, 2.902, 1.735], [4.952, 5.779, 5.14], [6.14, 5.435, 7.873], [1.427, 10.06, 9.925], [9.212, 9.532, 0.452], [3.86, 3.476, 3.626], [9.101, 9.543, 6.111], [1.024, 7.725, 6.253], [2.042, 3.2, 7.917], [8.198, 8.521, 4.21], [0.726, 0.728, 2.005], [1.03, 3.845, 2.705]]}}, "run_times": ["a learned potential's quench at 7 K/ps in LAMMPS, 4 melts to a run, 4 runs (397 to 400 atoms): 2,753 to 5,199 s each on 4 vCPUs (AMD EPYC, Intel Xeon).", "a learned potential's quench of 6 small cells in LAMMPS (82 atoms): 166 s on 4 vCPUs (Intel Xeon).", "r²SCAN relaxation, 6 runs (80 to 82 atoms): 24 to 63 s each on 16 vCPUs (AMD EPYC, Intel Xeon).", "r²SCAN single point, 6 runs (80 to 82 atoms): 7 to 21 s each on 16 vCPUs (AMD EPYC, Intel Xeon).", "HSE06 single point, 6 runs (80 to 82 atoms): 15 to 36 s each on 16 vCPUs (AMD EPYC, Intel Xeon)."]}